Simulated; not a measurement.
{"material": "Fm-3m PbS(110) on P2/c ScNbO₄(110)", "family": "junctions of semiconductors and insulators", "design": {"substrate": "ScNbO4", "film": "PbS", "fit": 1}, "method": "One abrupt interface between two stoichiometric slabs in vacuum, at 0 K, with the film strained to the substrate. Indices are on the axes of each space group's standard setting. Each crystal was relaxed beforehand in r²SCAN+rVV10 in VASP. The learned potential PET-MAD ranked its faces and endings, and with D3 chose the arrangement, and but for magnetic metals and some other magnets set the film's thinning and inner displacements and each slab's far face, which DFT holds as they are. r²SCAN+rVV10 in our DFT code (PAW, 480 eV, dipole correction) relaxed up to 6 Å on each side of the interface, and the same atoms of each slab alone, for up to three pairs of endings. The values are those of the pair with the highest work of separation less the cost of its two cuts, which is the potential's less what the bare slabs gain in DFT. Band edges are those of the unstrained bulk crystals in HSE06, plus any spin–orbit shift, lined up by the atoms' potentials in each slab's middle, and followed to the interface along any field there. The spin–orbit shifts of PbS are HSE06's own, on that build. They're how far the whole zone's edges move, against the mean potential, when the coupling is turned on. The spin–orbit shifts of ScNbO₄ are from r²SCAN in VASP.", "check_against_measurements": {"summary": "The valence offsets were compared with published measurements on 103 pairs, whatever face was measured, and the conduction offsets on 40, many of them derived from measured gaps. They were 0.91 and 0.93 eV off (root mean square). Half of the valence offsets were within 0.38 eV, but 19 missed by over 1 eV, and the worst by 3.9 eV. Sorted afterwards, those with a face that is said to be made neutral by a partly filled plane, or with a warning of a field, did no better than predicting no change, and those with a gap of over 6 eV were about 1.2 eV off. The work and the dipole are unchecked. About a fifth of the library was added after this comparison: most of its magnets, ordered alloys and semimetals, every crystal of over 24 atoms, and those with Pr, Nd or a noble gas.", "properties": {"valence offset": {"bar": "missed, with a mean error in a change of 0.92 eV, against a bar of 0.35 and 1.76 for predicting no change", "least_change_taken_as_resolved": "0.95 eV"}, "conduction offset": {"bar": "missed, with a mean error in a change of 0.70 eV, against a bar of 0.35 and 1.42 for predicting no change", "least_change_taken_as_resolved": "0.95 eV"}}}, "known_limit": "Our DFT code often warns that a k-mesh, which is shifted off Γ, lacks the crystal's symmetry. For 107 bulk crystals with that warning, the HSE06 gaps were within 0.1 eV of VASP's. Its effect on the slabs is untested.", "warnings": ["Nothing tests how far the two crystals would react in time, or whether this interface could be grown. Other faces, endings or oxygen contents can give very different values."], "caution": "Some of these results are doubtful; see the notes after them.", "substrate": {"formula": "ScNbO4", "space_group": "P2/c", "lattice_lengths_A": [4.818, 5.673, 5.089], "face": "(110)", "cells_in_the_ending": 1, "outer_planes_before_relaxing": "ScNbO₂, O₂ at 0.8 Å, O₂ at 2.0 Å, ScNbO₂ at 2.7 Å", "on_the_relaxed_bare_face": "each element's outermost atom lies at a depth of 0.0 Å for O, 0.6 Å for Sc and 0.7 Å for Nb", "hse06_gap_eV": 5.13, "r2scan_rvv10_gap_without_spin_orbit_coupling_eV": 4.0, "spin_orbit_coupling_included": true, "bare_ionisation_energy_eV": 8.0, "bare_electron_affinity_eV": 2.87}, "film": {"formula": "PbS", "space_group": "Fm-3m", "lattice_lengths_A": [5.944, 5.944, 5.944], "face": "(110)", "cells_in_the_ending": 1, "outer_planes_before_relaxing": "PbS, PbS at 2.1 Å", "on_the_relaxed_bare_face": "each element's outermost atom lies at a depth of 0.0 Å for Pb and 0.1 Å for S", "note": "The lattice lengths are the unstrained crystal's, and the bare levels the strained film's.", "hse06_gap_eV": 0.3, "r2scan_rvv10_gap_without_spin_orbit_coupling_eV": 0.59, "spin_orbit_coupling_included": true, "bare_ionisation_energy_eV": 4.56, "bare_electron_affinity_eV": 4.26}, "fit": "3 cells of PbS(110) on 2 of ScNbO₄(110), with [1-1-2] along [1-10], in 75.7 Å² and 186 atoms; the film is strained by +2.3% and −1.3% in the plane and −0.4% along its normal", "values": {"valence_offset_eV": 3.45, "conduction_offset_eV": -1.38, "work_of_separation_J_per_m2": 0.56, "shortest_distance_across_A": 2.37, "interface_dipole_eV": 0.01, "alignment": "straddling (type I), with the lower conduction edge in PbS and the higher valence edge in PbS"}, "standard_errors": {}, "definitions": {"valence_offset_eV": "The film's valence edge less the substrate's.", "conduction_offset_eV": "The film's conduction edge less the substrate's.", "work_of_separation_J_per_m2": "The energy to part the interface into two relaxed slabs, with the film still strained.", "shortest_distance_across_A": "The shortest distance between an atom of the substrate and one of the film.", "interface_dipole_eV": "How far joining raises the film's levels against the substrate's, from where a common vacuum level puts them."}, "search": ["the learned potential PET-MAD, with D3's dispersion, relaxed 32 placings, and has a work of separation of 0.61 J/m² for this one", "ScNbO₄ ends, before relaxing and in one cell of its face, in ScNbO₂, O₂ at 0.8 Å, O₂ at 2.0 Å, ScNbO₂ at 2.7 Å", "PbS ends, before relaxing and in one cell of its face, in PbS, PbS at 2.1 Å"], "other_endings": [], "bonding": "shortest distance across 2.37 Å (Pb–O, the film's atom first); contacts within 1.17 times their covalent radii and 0.7 Å of both atoms' shortest: Pb–O 2.6 per nm² at 2.37–2.47 Å, S–Sc 1.3 per nm² at 2.58 Å, S–Nb 1.3 per nm² at 2.61 Å, Pb–Sc 1.3 per nm² at 3.36 Å", "structure": {"cell_A": [[-0.096, 7.442, 0.0], [-10.178, 0.0, 0.0], [0.0, 0.0, 56.0]], "symbols": "O O Sc Nb O O O O Nb Sc O O O O Sc Nb O O O O Nb Sc O O O O Sc Nb O O O O Nb Sc O O O O Sc Nb O O O O Nb Sc O O O O Sc Nb O O O O Nb Sc O O O O Sc Nb O O O O Nb Sc O O O O Sc Nb O O O O Nb Sc O O O O Sc Nb O O O O Nb Sc O O O O Sc Nb O O O O Nb Sc O O O O Sc Nb O O O O Nb Sc O O Pb S Pb S Pb S Pb S Pb S Pb S Pb S Pb S Pb S Pb S Pb S Pb S Pb S Pb S Pb S Pb S Pb S Pb S Pb S Pb S Pb S Pb S Pb S Pb S Pb S Pb S Pb S Pb S Pb S Pb S Pb S Pb S Pb S", "substrate_atoms": 120, "positions_from_the_learned_potential_A": [[-0.77, 4.29, 7.58], [-1.26, 0.84, 7.52], [-1.01, 6.29, 8.16], [-1.27, 2.58, 8.25], [-2.99, 2.98, 8.64], [-4.33, 6.88, 8.75], [-0.38, 2.3, 9.89], [-1.99, 5.98, 9.89], [-3.66, 6.91, 10.47], [-3.69, 3.16, 10.52], [-2.83, 1.18, 10.72], [-4.59, 4.99, 10.75], [-0.2, 7.29, 11.54], [-1.94, 3.67, 11.59], [-1.11, 1.62, 11.81], [-1.12, 5.34, 11.82], [-2.72, 6.35, 12.33], [-4.48, 2.64, 12.45], [-0.35, 5.28, 13.53], [-2.07, 1.58, 13.63], [-3.67, 2.6, 14.14], [-3.72, 6.32, 14.15], [-2.9, 4.3, 14.36], [-4.61, 0.67, 14.4], [-0.19, 2.95, 15.24], [-2.0, 6.76, 15.27], [-1.18, 4.74, 15.49], [-1.13, 1.01, 15.49], [-2.73, 2.04, 16.01], [-4.54, 5.78, 16.1], [-0.35, 0.96, 17.2], [-2.16, 4.7, 17.3], [-3.77, 5.72, 17.81], [-3.72, 2.0, 17.82], [-3.0, 7.42, 18.04], [-4.71, 3.79, 18.07], [-0.29, 6.06, 18.91], [-2.0, 2.43, 18.94], [-1.18, 0.42, 19.16], [-1.22, 4.13, 19.16], [-2.83, 5.16, 19.68], [-4.54, 1.45, 19.77], [-0.4, 4.11, 20.87], [-2.12, 0.41, 21.02], [-3.78, 1.42, 21.49], [-3.86, 5.09, 21.45], [-2.93, 3.07, 21.75], [-4.79, 6.91, 21.76], [-0.11, 1.72, 22.83], [-2.17, 5.49, 22.68], [-1.11, 3.53, 22.75], [-1.41, 7.2, 22.85], [-2.92, 0.78, 23.4], [-4.65, 4.44, 23.31], [-0.89, 7.28, 24.62], [-1.82, 3.54, 24.63], [-3.59, 4.02, 24.79], [-3.74, 0.45, 25.24], [-3.62, 5.59, 25.76], [-4.2, 2.47, 25.55], [-5.86, 4.29, 7.58], [-6.35, 0.84, 7.52], [-6.1, 6.29, 8.16], [-6.36, 2.58, 8.25], [-8.08, 2.98, 8.64], [-9.42, 6.88, 8.75], [-5.47, 2.3, 9.89], [-7.08, 5.98, 9.89], [-8.75, 6.91, 10.47], [-8.78, 3.16, 10.52], [-7.92, 1.18, 10.72], [-9.68, 4.99, 10.75], [-5.28, 7.29, 11.54], [-7.03, 3.67, 11.59], [-6.2, 1.62, 11.81], [-6.21, 5.34, 11.82], [-7.81, 6.35, 12.33], [-9.57, 2.64, 12.45], [-5.44, 5.28, 13.53], [-7.16, 1.58, 13.63], [-8.76, 2.6, 14.14], [-8.81, 6.32, 14.15], [-7.99, 4.3, 14.36], [-9.7, 0.67, 14.4], [-5.28, 2.95, 15.24], [-7.09, 6.76, 15.27], [-6.26, 4.74, 15.49], [-6.22, 1.01, 15.49], [-7.82, 2.04, 16.01], [-9.63, 5.78, 16.1], [-5.44, 0.96, 17.2], [-7.25, 4.7, 17.3], [-8.86, 5.72, 17.81], [-8.81, 2.0, 17.82], [-8.08, 7.42, 18.04], [-9.8, 3.79, 18.07], [-5.37, 6.06, 18.91], [-7.09, 2.43, 18.94], [-6.26, 0.42, 19.16], [-6.31, 4.13, 19.16], [-7.92, 5.16, 19.68], [-9.63, 1.45, 19.77], [-5.56, 4.05, 20.88], [-7.27, 0.37, 20.96], [-8.8, 1.4, 21.45], [-8.86, 5.19, 21.48], [-8.12, 3.14, 21.67], [-9.88, 6.94, 21.85], [-5.36, 1.77, 22.56], [-7.16, 5.61, 22.6], [-6.44, 3.53, 22.85], [-6.34, 7.28, 22.92], [-7.76, 1.04, 23.33], [-9.66, 4.59, 23.47], [-5.57, 7.24, 24.59], [-7.16, 3.92, 24.74], [-8.78, 4.63, 25.14], [-9.25, 0.88, 24.67], [-8.47, 6.46, 25.22], [-9.41, 2.58, 25.72], [-4.92, 5.58, 48.48], [-3.31, 0.32, 48.41], [-4.94, 1.7, 46.57], [-6.74, 6.64, 46.65], [-5.0, 5.37, 44.28], [-3.15, 0.57, 44.26], [-4.91, 1.73, 42.27], [-6.67, 6.7, 42.27], [-4.96, 5.46, 40.18], [-3.2, 0.49, 40.18], [-4.91, 1.73, 38.09], [-6.67, 6.7, 38.09], [-4.96, 5.46, 35.99], [-3.2, 0.49, 35.99], [-4.91, 1.73, 33.9], [-6.67, 6.7, 33.9], [-4.89, 5.47, 31.81], [-3.1, 0.34, 31.8], [-4.85, 1.83, 29.68], [-6.71, 6.81, 29.77], [-4.95, 5.51, 27.81], [-3.31, 0.42, 27.8], [-8.25, 0.62, 48.48], [-6.73, 2.8, 48.41], [-8.36, 4.18, 46.57], [-10.07, 1.68, 46.65], [-8.33, 0.41, 44.28], [-6.57, 3.05, 44.26], [-8.34, 4.21, 42.27], [-10.0, 1.73, 42.27], [-8.29, 0.49, 40.18], [-6.62, 2.97, 40.18], [-8.34, 4.21, 38.09], [-10.0, 1.73, 38.09], [-8.29, 0.49, 35.99], [-6.62, 2.97, 35.99], [-8.34, 4.21, 33.9], [-10.0, 1.73, 33.9], [-8.26, 0.52, 31.85], [-6.66, 2.91, 31.93], [-8.3, 4.17, 29.64], [-9.94, 1.73, 29.57], [-8.07, 0.68, 27.82], [-6.6, 2.91, 27.88], [-1.49, 3.1, 48.48], [-10.16, 5.28, 48.41], [-1.61, 6.66, 46.57], [-3.32, 4.16, 46.65], [-1.58, 2.89, 44.28], [-10.0, 5.53, 44.26], [-1.58, 6.7, 42.27], [-3.25, 4.21, 42.27], [-1.54, 2.97, 40.18], [-10.05, 5.46, 40.18], [-1.58, 6.7, 38.09], [-3.25, 4.21, 38.09], [-1.54, 2.97, 35.99], [-10.05, 5.46, 35.99], [-1.58, 6.7, 33.9], [-3.25, 4.21, 33.9], [-1.49, 3.03, 31.8], [-10.12, 5.39, 31.9], [-1.58, 6.67, 29.6], [-3.24, 4.32, 29.63], [-1.06, 2.87, 27.13], [-9.89, 5.14, 27.45]], "relaxed_positions_A": [[-0.77, 4.29, 7.58], [-1.26, 0.84, 7.52], [-1.01, 6.29, 8.16], [-1.27, 2.58, 8.25], [-2.99, 2.98, 8.64], [-4.33, 6.88, 8.75], [-0.38, 2.3, 9.89], [-1.99, 5.98, 9.89], [-3.66, 6.91, 10.47], [-3.69, 3.16, 10.52], [-2.83, 1.18, 10.72], [-4.59, 4.99, 10.75], [-0.2, 7.29, 11.54], [-1.94, 3.67, 11.59], [-1.11, 1.62, 11.81], [-1.12, 5.34, 11.82], [-2.72, 6.35, 12.33], [-4.48, 2.64, 12.45], [-0.35, 5.28, 13.53], [-2.07, 1.58, 13.63], [-3.67, 2.6, 14.14], [-3.72, 6.32, 14.15], [-2.9, 4.3, 14.36], [-4.61, 0.67, 14.4], [-0.19, 2.95, 15.24], [-2.0, 6.76, 15.27], [-1.18, 4.74, 15.49], [-1.13, 1.01, 15.49], [-2.73, 2.04, 16.01], [-4.54, 5.78, 16.1], [-0.35, 0.96, 17.2], [-2.16, 4.7, 17.3], [-3.77, 5.72, 17.81], [-3.72, 2.0, 17.82], [-3.0, 7.42, 18.04], [-4.71, 3.79, 18.07], [-0.29, 6.06, 18.91], [-2.0, 2.43, 18.94], [-1.18, 0.42, 19.16], [-1.22, 4.13, 19.16], [-2.83, 5.16, 19.68], [-4.54, 1.45, 19.77], [-0.41, 4.1, 20.86], [-2.12, 0.4, 21.0], [-3.78, 1.41, 21.5], [-3.85, 5.08, 21.47], [-2.92, 3.06, 21.73], [-4.78, 6.9, 21.76], [-0.12, 1.71, 22.81], [-2.16, 5.5, 22.66], [-1.12, 3.52, 22.77], [-1.4, 7.2, 22.85], [-2.92, 0.77, 23.39], [-4.65, 4.42, 23.32], [-0.89, 7.28, 24.62], [-1.86, 3.53, 24.61], [-3.62, 4.01, 24.84], [-3.72, 0.43, 25.27], [-3.62, 5.61, 25.77], [-4.22, 2.43, 25.56], [-5.86, 4.29, 7.58], [-6.35, 0.84, 7.52], [-6.1, 6.29, 8.16], [-6.36, 2.58, 8.25], [-8.08, 2.98, 8.64], [-9.42, 6.88, 8.75], [-5.47, 2.3, 9.89], [-7.08, 5.98, 9.89], [-8.75, 6.91, 10.47], [-8.78, 3.16, 10.52], [-7.92, 1.18, 10.72], [-9.68, 4.99, 10.75], [-5.28, 7.29, 11.54], [-7.03, 3.67, 11.59], [-6.2, 1.62, 11.81], [-6.21, 5.34, 11.82], [-7.81, 6.35, 12.33], [-9.57, 2.64, 12.45], [-5.44, 5.28, 13.53], [-7.16, 1.58, 13.63], [-8.76, 2.6, 14.14], [-8.81, 6.32, 14.15], [-7.99, 4.3, 14.36], [-9.7, 0.67, 14.4], [-5.28, 2.95, 15.24], [-7.09, 6.76, 15.27], [-6.26, 4.74, 15.49], [-6.22, 1.01, 15.49], [-7.82, 2.04, 16.01], [-9.63, 5.78, 16.1], [-5.44, 0.96, 17.2], [-7.25, 4.7, 17.3], [-8.86, 5.72, 17.81], [-8.81, 2.0, 17.82], [-8.08, 7.42, 18.04], [-9.8, 3.79, 18.07], [-5.37, 6.06, 18.91], [-7.09, 2.43, 18.94], [-6.26, 0.42, 19.16], [-6.31, 4.13, 19.16], [-7.92, 5.16, 19.68], [-9.63, 1.45, 19.77], [-5.55, 4.05, 20.87], [-7.26, 0.37, 20.95], [-8.8, 1.39, 21.46], [-8.86, 5.18, 21.5], [-8.11, 3.13, 21.66], [-9.87, 6.93, 21.84], [-5.37, 1.76, 22.55], [-7.15, 5.59, 22.59], [-6.44, 3.53, 22.87], [-6.34, 7.27, 22.92], [-7.77, 1.02, 23.33], [-9.67, 4.57, 23.46], [-5.55, 7.24, 24.58], [-7.17, 3.88, 24.73], [-8.79, 4.6, 25.14], [-9.24, 0.88, 24.72], [-8.48, 6.43, 25.2], [-9.46, 2.6, 25.7], [-4.91, 5.58, 48.49], [-3.3, 0.32, 48.42], [-4.93, 1.69, 46.59], [-6.73, 6.64, 46.66], [-4.99, 5.37, 44.29], [-3.14, 0.57, 44.27], [-4.9, 1.73, 42.28], [-6.66, 6.69, 42.28], [-4.95, 5.45, 40.19], [-3.19, 0.49, 40.19], [-4.9, 1.73, 38.1], [-6.66, 6.69, 38.1], [-4.95, 5.45, 36.01], [-3.19, 0.49, 36.01], [-4.9, 1.73, 33.91], [-6.66, 6.69, 33.91], [-4.87, 5.47, 31.86], [-3.09, 0.33, 31.8], [-4.82, 1.87, 29.71], [-6.72, 6.81, 29.78], [-4.94, 5.54, 27.86], [-3.28, 0.43, 27.82], [-8.24, 0.62, 48.49], [-6.72, 2.8, 48.42], [-8.35, 4.18, 46.59], [-10.06, 1.68, 46.66], [-8.32, 0.41, 44.29], [-6.56, 3.05, 44.27], [-8.33, 4.21, 42.28], [-9.99, 1.73, 42.28], [-8.28, 0.49, 40.19], [-6.61, 2.97, 40.19], [-8.33, 4.21, 38.1], [-9.99, 1.73, 38.1], [-8.28, 0.49, 36.01], [-6.61, 2.97, 36.01], [-8.33, 4.21, 33.91], [-9.99, 1.73, 33.91], [-8.25, 0.52, 31.89], [-6.65, 2.92, 31.92], [-8.27, 4.19, 29.68], [-9.94, 1.72, 29.56], [-8.03, 0.69, 27.84], [-6.58, 2.93, 27.89], [-1.48, 3.1, 48.49], [-10.15, 5.28, 48.42], [-1.6, 6.66, 46.59], [-3.31, 4.16, 46.66], [-1.57, 2.89, 44.29], [-9.99, 5.53, 44.27], [-1.57, 6.69, 42.28], [-3.24, 4.21, 42.28], [-1.53, 2.97, 40.19], [-10.04, 5.45, 40.19], [-1.57, 6.69, 38.1], [-3.24, 4.21, 38.1], [-1.53, 2.97, 36.01], [-10.04, 5.45, 36.01], [-1.57, 6.69, 33.91], [-3.24, 4.21, 33.91], [-1.47, 3.03, 31.84], [-10.11, 5.38, 31.89], [-1.54, 6.68, 29.64], [-3.21, 4.3, 29.61], [-1.05, 2.9, 27.24], [-9.86, 5.16, 27.46]], "largest_force_eV_per_A": 0.05}, "notes_on_the_results": {"warnings": ["Spin–orbit coupling may close or invert PbS's gap, so its edges may be out by a few tenths of an eV.", "The comparison with measurements had no search of the whole zone, and took every spin–orbit shift from r²SCAN, so it doesn't test how the edges of PbS are found here."]}, "run_times": ["structure search with the learned potential PET-MAD and D3 (186 atoms): 437 s on 16 vCPUs (AMD EPYC).", "r²SCAN+rVV10 potentials and edges of a bulk crystal in our DFT code, 2 runs (2 to 12 atoms): 5 s each on 16 vCPUs (AMD EPYC).", "HSE06 band edges of a bulk crystal in our DFT code, 2 runs (2 to 12 atoms): 7 to 8 s each on 16 vCPUs (AMD EPYC).", "r²SCAN+rVV10 relaxation of a slab in our DFT code, 3 runs (66 to 186 atoms): 73 to 548 s each on 16 vCPUs (AMD EPYC, Intel Xeon).", "r²SCAN+rVV10 single point of a slab in our DFT code, 3 runs (66 to 186 atoms): 51 to 258 s each on 16 vCPUs (AMD EPYC, Intel Xeon).", "HSE06 band edges of ScNbO₄, at listed points and over the zone, in our DFT code (12 atoms): 12 s on 16 vCPUs (AMD EPYC).", "HSE06 band edges of PbS, at listed points and over the zone, in our DFT code (2 atoms): 9 s on 16 vCPUs (AMD EPYC).", "HSE06 band edges of PbS over the zone, without and with spin–orbit coupling, each started from r²SCAN, in our DFT code (2 atoms): 54 s on 16 vCPUs (Intel Xeon)."]}